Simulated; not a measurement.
{"material": "Pm-3n W(110) on P-4m2 AlInP₂(100) [zincblende (110)]", "family": "metals on semiconductors and insulators", "design": {"substrate": "AlInP2", "film": "W Pm-3n", "fit": 1}, "method": "One abrupt interface between two stoichiometric slabs in vacuum, at 0 K, with the film strained to the substrate. Indices are on the axes of each space group's standard setting. Each crystal was relaxed beforehand in r²SCAN+rVV10 in VASP. The learned potential PET-MAD ranked its faces and endings, and with D3 chose the arrangement, and but for magnetic metals and some other magnets set the film's thinning and inner displacements and each slab's far face, which DFT holds as they are. r²SCAN+rVV10 in our DFT code (PAW, 480 eV, dipole correction) relaxed up to 6 Å on each side of the interface, and the same atoms of each slab alone, for up to three pairs of endings. The values are those of the pair with the highest work of separation less the cost of its two cuts, which is the potential's less what the bare slabs gain in DFT. Band edges are those of the unstrained bulk crystals in HSE06, plus any spin–orbit shift from r²SCAN in VASP, lined up by the atoms' potentials in each slab's middle, and followed to the interface along any field there.", "check_against_measurements": {"summary": "The barriers were compared with published measurements on 249 pairs, whatever face was measured and with a pair's two barriers related by its measured gap, and were 0.45 eV off for electrons and 0.53 for holes (root mean square), with the largest misses on wide gaps. Their differences between two substrates under one metal beat predicting none, though for electrons only narrowly without the gaps of over 5 eV, but those between two metals on one substrate didn't: they were 0.44 eV off against 0.38, though 70% of those measured at 0.2 eV or more had the right sign. The works were compared with those of 62 pairs, mostly from liquid drops on ceramics or glass and then raised by 28% (the median by which the solid metals' calculated surface energies exceed their liquids' measured surface tensions), and were 0.76 J/m² too high on average, most of all on nitrides, SiC and diamond, and their differences were worse than predicting none (1.04 against 0.54 J/m²). The dipole is unchecked. Where two metals' barriers were calculated to differ by 0.65 eV or more, the measured difference was typically a third of that, so a ranking of metals is the calculation's, and may not hold in real contacts. The 25 electron barriers that were calculated at 0.6 eV or less, with 1.5 eV or more for holes, were 0.5 eV too low on average. About a fifth of the library was added after this comparison: most of its magnets, ordered alloys and semimetals, every crystal of over 24 atoms, and those with Pr, Nd or a noble gas. Eleven electron barriers with those metals, seven of them Cr's, were then 0.77 eV off, or 0.43 without Cr on BN, which was 2.2 eV too low. Three more were stopped unfinished.", "properties": {"electron barrier": {"bar": "missed, with an error in a change of substrate of 0.63 eV, against a bar of 0.40 and 1.31 for predicting no change", "least_change_taken_as_resolved": "0.65 eV"}, "hole barrier": {"bar": "missed, with an error in a change of substrate of 0.80 eV, against a bar of 0.40 and 1.71 for predicting no change", "least_change_taken_as_resolved": "0.8 eV"}}, "failed": {"a barrier's change between two metals on one substrate": "an error of 0.44 eV, against a bar of 0.40 and 0.38 for predicting no change", "work of separation": "an error in a change of 1.04 J/m², against a bar of 0.45 and 0.54 for predicting no change"}}, "known_limit": "Against measurements of liquid metals on crystals with a gap, this method's works of separation did worse than predicting no change. They are those of ideal, clean faces, and can be many times the measured ones, above all on diamond, SiC and nitrides.", "warnings": ["Under this face, AlInP₂'s ordered cell has planes with unlike shares of In and Al, where a random alloy's are alike. So its bare levels and the values belong to this ordering and ending, and needn't be the alloy's.", "AlInP₂ is a small ordered cell, which stands for a crystal whose mixed atoms are usually disordered. Its gap and band edges may differ from a random one's by a few tenths of an eV.", "Nothing tests how far the two crystals would react in time, or whether this interface could be grown. Other faces, endings or oxygen contents can give very different values."], "caution": "Some of these results are doubtful; see the notes after them.", "substrate": {"formula": "AlInP2", "space_group": "P-4m2", "lattice_lengths_A": [4.0, 4.0, 5.688], "face": "(100)", "cells_in_the_ending": 1, "outer_planes_before_relaxing": "AlP, InP at 2.0 Å", "on_the_relaxed_bare_face": "each element's outermost atom lies at a depth of 0.0 Å for P, 0.7 Å for Al and 2.1 Å for In", "hse06_gap_eV": 2.19, "r2scan_rvv10_gap_without_spin_orbit_coupling_eV": 1.84, "spin_orbit_coupling_included": true, "bare_ionisation_energy_eV": 5.94, "bare_electron_affinity_eV": 3.76}, "film": {"formula": "W", "space_group": "Pm-3n", "lattice_lengths_A": [5.037, 5.037, 5.037], "face": "(110)", "cells_in_the_ending": 1, "outer_planes_before_relaxing": "W, W₂ at 0.9 Å, W₂ at 1.8 Å, W₂ at 2.7 Å (the cut goes through a plane of W₂, and leaves it partly filled, with W)", "note": "The lattice lengths are the unstrained crystal's, and the bare levels the strained film's.", "bare_work_function_eV": 4.07}, "fit": "2 cells of W(110) on 3 of AlInP₂(100), with [1-10] along [011], in 68.2 Å² and 124 atoms; the film is strained by −2.2% and −2.8% in the plane and +2.3% along its normal", "values": {"electron_barrier_eV": 0.79, "hole_barrier_eV": 1.39, "work_of_separation_J_per_m2": 3.47, "shortest_distance_across_A": 2.4, "interface_dipole_eV": -0.48}, "standard_errors": {}, "definitions": {"electron_barrier_eV": "The substrate's conduction edge less the Fermi level.", "hole_barrier_eV": "The Fermi level less the substrate's valence edge.", "work_of_separation_J_per_m2": "The energy to part the interface into two relaxed slabs, with the film still strained.", "shortest_distance_across_A": "The shortest distance between an atom of the substrate and one of the film.", "interface_dipole_eV": "How far joining raises the film's levels against the substrate's, from where a common vacuum level puts them."}, "search": ["the learned potential PET-MAD, with D3's dispersion, relaxed 48 placings of 4 pairs of endings, and has a work of separation of 3.59 J/m² for this one", "AlInP₂ ends, before relaxing and in one cell of its face, in AlP, InP at 2.0 Å", "W ends, before relaxing and in one cell of its face, in W, W₂ at 0.9 Å, W₂ at 1.8 Å, W₂ at 2.7 Å (the cut goes through a plane of W₂, and leaves it partly filled, with W)", "AlInP₂'s indices are on its ordered cell's axes, and its (100) is the (110) face of its parent zincblende"], "other_endings": ["in the same DFT with AlInP₂ ending in InP, AlP at 2.0 Å and W ending in W₂, W₂ at 0.9 Å, W₂ at 1.8 Å, W₂ at 2.7 Å, which ranks 0.11 J/m² behind: electron barrier 1.02 eV, hole barrier 1.16 eV, dipole +0.09 eV and work of separation 3.12 J/m², with a bare ionisation energy of 5.77 eV for AlInP₂, a bare work function of 4.70 eV for W and W–P nearest across (its joined cell's furthest atom, of P, moved 1.68 Å; less sure, for a rearranged joined cell)", "in the same DFT with AlInP₂ ending in InP, AlP at 2.0 Å, which ranks 0.32 J/m² behind: electron barrier 1.05 eV, hole barrier 1.14 eV, dipole −0.57 eV and work of separation 3.15 J/m², with a bare ionisation energy of 5.77 eV for AlInP₂ and W–P nearest across (its joined cell's furthest atom, of P, moved 1.26 Å; less sure, for a rearranged joined cell and the start of a reaction or of mixing)"], "bonding": "shortest distance across 2.40 Å (W–P, the film's atom first); contacts within 1.17 times their covalent radii and 0.7 Å of both atoms' shortest: W–P 19.0 per nm² at 2.40–2.77 Å, W–Al 19.0 per nm² at 2.52–3.11 Å, W–In 2.9 per nm² at 3.11–3.25 Å", "structure": {"cell_A": [[4.0, 5.688, 0.0], [-7.999, 5.688, 0.0], [0.0, 0.0, 46.08]], "symbols": "In P Al P In P Al P In P Al P In P Al P In P Al P In P Al P In P Al P In P Al P In P Al P In P Al P In P Al P In P Al P In P Al P In P Al P In P Al P W W W W W W W W W W W W W W W W W W W W W W W W W W W W W W W W W W W W W W W W W W W W W W W W W W W W W W W W W W W W W W W W", "substrate_atoms": 60, "positions_from_the_learned_potential_A": [[-4.01, 5.27, 7.14], [-2.0, 9.63, 6.56], [-2.0, 8.51, 8.65], [-4.0, 7.22, 8.7], [-4.0, 5.67, 10.74], [-2.0, 9.79, 10.69], [-2.0, 8.53, 12.7], [-4.0, 7.24, 12.7], [-4.0, 5.69, 14.7], [-2.0, 9.83, 14.7], [-2.0, 8.53, 16.7], [-4.0, 7.24, 16.7], [-4.0, 5.69, 18.7], [-2.0, 9.83, 18.7], [-2.0, 8.51, 20.7], [-4.01, 7.24, 20.77], [-4.26, 5.94, 22.97], [-1.92, 9.77, 22.68], [-1.89, 9.64, 25.15], [-3.42, 7.79, 24.81], [-4.01, 10.95, 7.14], [1.99, 3.94, 6.56], [-6.0, 8.51, 8.65], [-0.0, 1.53, 8.7], [-4.0, 11.36, 10.74], [2.0, 4.11, 10.69], [-6.0, 8.53, 12.7], [0.0, 1.55, 12.7], [0.0, 0.0, 14.7], [2.0, 4.14, 14.7], [-6.0, 8.53, 16.7], [0.0, 1.55, 16.7], [0.0, 0.0, 18.7], [2.0, 4.14, 18.7], [-5.99, 8.51, 20.69], [-0.01, 1.56, 20.69], [-3.96, 11.15, 22.5], [2.05, 3.89, 22.87], [2.01, 5.67, 24.96], [0.04, 1.73, 24.23], [-0.01, 5.27, 7.14], [-2.0, 3.94, 6.56], [-2.0, 2.82, 8.65], [-0.0, 7.22, 8.7], [0.0, 5.67, 10.74], [-2.0, 4.11, 10.69], [-2.0, 2.84, 12.7], [0.0, 7.24, 12.7], [0.0, 5.69, 14.7], [-2.0, 4.14, 14.7], [-2.0, 2.84, 16.7], [0.0, 7.24, 16.7], [0.0, 5.69, 18.7], [-2.0, 4.14, 18.7], [-2.01, 2.84, 20.65], [0.02, 7.24, 20.71], [0.1, 5.52, 22.53], [-2.16, 4.42, 22.42], [-2.1, 2.76, 24.03], [-0.12, 6.95, 24.75], [1.94, 6.54, 39.52], [-0.3, 7.61, 38.81], [0.48, 4.47, 38.67], [-1.94, 3.14, 37.75], [-3.95, 4.56, 37.75], [-1.45, 6.0, 37.13], [1.53, 5.97, 37.0], [0.05, 3.86, 36.01], [0.04, 8.12, 36.05], [-2.43, 4.59, 35.16], [-1.45, 1.72, 35.15], [0.05, 6.0, 34.26], [-1.95, 7.41, 34.27], [-3.44, 3.16, 33.34], [-0.45, 3.15, 33.34], [2.05, 6.71, 32.43], [-1.95, 5.29, 32.43], [-0.45, 7.41, 31.53], [0.56, 4.59, 31.53], [-1.95, 3.15, 30.6], [-3.94, 4.58, 30.6], [-1.45, 6.01, 29.68], [1.55, 6.01, 29.71], [0.02, 3.84, 28.84], [0.05, 8.14, 28.81], [-2.45, 4.6, 27.89], [-1.45, 1.75, 27.82], [0.07, 5.98, 27.03], [-1.96, 7.41, 26.97], [-3.55, 3.13, 26.16], [-0.42, 3.32, 26.09], [-2.04, 5.29, 25.04], [-2.06, 9.39, 39.52], [-4.3, 10.45, 38.81], [-3.52, 7.32, 38.67], [-5.94, 5.98, 37.75], [0.05, 1.72, 37.75], [-5.45, 8.84, 37.13], [-2.46, 8.81, 37.0], [-3.95, 6.7, 36.01], [-3.95, 10.96, 36.05], [-6.43, 7.44, 35.16], [-5.45, 4.57, 35.15], [-3.95, 8.84, 34.26], [2.05, 4.57, 34.27], [-7.44, 6.01, 33.34], [-4.45, 5.99, 33.34], [-1.95, 9.55, 32.43], [-5.95, 8.13, 32.43], [-4.45, 10.26, 31.53], [-3.44, 7.43, 31.53], [-5.94, 6.0, 30.61], [0.05, 1.72, 30.62], [-5.45, 8.83, 29.71], [-2.44, 8.83, 29.7], [-3.96, 6.71, 28.78], [-3.94, 10.99, 28.84], [-6.47, 7.39, 27.86], [-5.46, 4.57, 27.87], [-3.92, 8.86, 27.06], [2.03, 4.5, 27.18], [-7.52, 5.94, 26.12], [-4.46, 6.04, 26.05], [-5.86, 8.29, 25.09]], "relaxed_positions_A": [[-4.01, 5.27, 7.14], [-2.0, 9.63, 6.56], [-2.0, 8.51, 8.65], [-4.0, 7.22, 8.7], [-4.0, 5.67, 10.74], [-2.0, 9.79, 10.69], [-2.0, 8.53, 12.7], [-4.0, 7.24, 12.7], [-4.0, 5.69, 14.7], [-2.0, 9.83, 14.7], [-2.0, 8.53, 16.7], [-4.0, 7.24, 16.7], [-4.0, 5.69, 18.7], [-2.0, 9.83, 18.7], [-2.0, 8.5, 20.72], [-4.01, 7.23, 20.74], [-4.54, 6.11, 23.01], [-1.99, 9.75, 22.71], [-1.91, 9.58, 25.2], [-3.27, 7.6, 24.88], [-4.01, 10.95, 7.14], [1.99, 3.94, 6.56], [-6.0, 8.51, 8.65], [-0.0, 1.53, 8.7], [-4.0, 11.36, 10.74], [2.0, 4.11, 10.69], [-6.0, 8.53, 12.7], [0.0, 1.55, 12.7], [0.0, 0.0, 14.7], [2.0, 4.14, 14.7], [-6.0, 8.53, 16.7], [0.0, 1.55, 16.7], [0.0, 0.0, 18.7], [2.0, 4.14, 18.7], [-5.97, 8.52, 20.69], [-0.03, 1.61, 20.66], [-4.02, 11.15, 22.4], [2.01, 3.88, 22.9], [2.17, 5.46, 24.89], [-0.02, 1.64, 24.27], [-0.01, 5.27, 7.14], [-2.0, 3.94, 6.56], [-2.0, 2.82, 8.65], [-0.0, 7.22, 8.7], [0.0, 5.67, 10.74], [-2.0, 4.11, 10.69], [-2.0, 2.84, 12.7], [0.0, 7.24, 12.7], [0.0, 5.69, 14.7], [-2.0, 4.14, 14.7], [-2.0, 2.84, 16.7], [0.0, 7.24, 16.7], [0.0, 5.69, 18.7], [-2.0, 4.14, 18.7], [-2.04, 2.9, 20.71], [0.02, 7.21, 20.73], [-0.01, 5.45, 22.54], [-2.33, 4.46, 22.51], [-2.08, 2.79, 24.1], [0.18, 6.84, 24.74], [1.96, 6.52, 39.64], [-0.28, 7.58, 38.93], [0.5, 4.44, 38.78], [-1.92, 3.11, 37.86], [-3.93, 4.53, 37.86], [-1.42, 5.97, 37.25], [1.56, 5.94, 37.11], [0.07, 3.83, 36.13], [0.07, 8.09, 36.16], [-2.41, 4.57, 35.27], [-1.43, 1.7, 35.26], [0.07, 5.97, 34.38], [-1.93, 7.39, 34.38], [-3.42, 3.13, 33.45], [-0.43, 3.12, 33.45], [2.07, 6.68, 32.55], [-1.93, 5.26, 32.55], [-0.43, 7.39, 31.64], [0.58, 4.56, 31.64], [-1.93, 3.13, 30.71], [-3.93, 4.55, 30.7], [-1.42, 5.99, 29.79], [1.57, 5.99, 29.79], [0.05, 3.82, 28.9], [0.1, 8.11, 28.9], [-2.39, 4.57, 27.94], [-1.43, 1.72, 27.89], [0.11, 5.98, 27.05], [-1.92, 7.38, 27.08], [-3.55, 3.13, 26.24], [-0.34, 3.3, 26.13], [-1.97, 5.28, 25.13], [-2.04, 9.36, 39.64], [-4.28, 10.43, 38.93], [-3.5, 7.29, 38.78], [-5.92, 5.96, 37.86], [0.07, 1.69, 37.86], [-5.42, 8.81, 37.25], [-2.44, 8.78, 37.11], [-3.93, 6.67, 36.13], [-3.93, 10.93, 36.16], [-6.41, 7.41, 35.27], [-5.43, 4.54, 35.26], [-3.93, 8.81, 34.38], [2.07, 4.54, 34.38], [-7.42, 5.98, 33.45], [-4.43, 5.96, 33.45], [-1.92, 9.53, 32.55], [-5.93, 8.11, 32.55], [-4.43, 10.23, 31.64], [-3.42, 7.4, 31.64], [-5.93, 5.97, 30.71], [0.07, 1.7, 30.72], [-5.43, 8.82, 29.81], [-2.43, 8.8, 29.81], [-3.93, 6.68, 28.88], [-3.93, 10.96, 28.91], [-6.44, 7.37, 27.95], [-5.45, 4.52, 27.97], [-3.92, 8.82, 27.08], [2.07, 4.48, 27.21], [-7.42, 5.93, 26.18], [-4.45, 5.94, 26.15], [-5.82, 8.04, 25.08]], "largest_force_eV_per_A": 0.079}, "notes_on_the_results": {"warnings": ["The joined cell has rearranged, moving an atom of Al in AlInP₂ by 2.6 Å, and another search could end elsewhere."]}, "run_times": ["structure search with the learned potential PET-MAD and D3 (124 atoms): 542 s on 16 vCPUs (AMD EPYC).", "r²SCAN+rVV10 potentials and edges of a bulk crystal in our DFT code (4 atoms): 5 s on 16 vCPUs (AMD EPYC).", "HSE06 band edges of a bulk crystal in our DFT code (4 atoms): 7 s on 16 vCPUs (AMD EPYC).", "r²SCAN+rVV10 relaxation of a slab in our DFT code, 7 runs (60 to 124 atoms): 27 to 559 s each on 16 vCPUs (AMD EPYC, Intel Xeon).", "r²SCAN+rVV10 single point of a slab in our DFT code, 3 runs (124 atoms): 192 to 469 s each on 60 vCPUs (AMD EPYC, Intel Xeon).", "r²SCAN+rVV10 single point of a slab in our DFT code, 4 runs (60 to 64 atoms): 60 to 158 s each on 16 vCPUs (AMD EPYC, Intel Xeon)."]}